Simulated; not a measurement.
{"material": "I4/mmm Ca₄P₂O(110) on Pmc2₁ AlInN₂(100) [wurtzite (11-20)]", "family": "junctions of semiconductors and insulators", "design": {"substrate": "AlInN2", "film": "Ca4P2O", "fit": 1}, "method": "One abrupt interface between two stoichiometric slabs in vacuum, at 0 K, with the film strained to the substrate. Indices are on the axes of each space group's standard setting. Each crystal was relaxed beforehand in r²SCAN+rVV10 in VASP. The learned potential PET-MAD ranked its faces and endings, and with D3 chose the arrangement, and but for magnetic metals and some other magnets set the film's thinning and inner displacements and each slab's far face, which DFT holds as they are. r²SCAN+rVV10 in our DFT code (PAW, 480 eV, dipole correction) relaxed up to 6 Å on each side of the interface, and the same atoms of each slab alone, for up to three pairs of endings. The values are those of the pair with the highest work of separation less the cost of its two cuts, which is the potential's less what the bare slabs gain in DFT. Band edges are those of the unstrained bulk crystals in HSE06, plus any spin–orbit shift from r²SCAN in VASP, lined up by the atoms' potentials in each slab's middle, and followed to the interface along any field there.", "check_against_measurements": {"summary": "The valence offsets were compared with published measurements on 103 pairs, whatever face was measured, and the conduction offsets on 40, many of them derived from measured gaps. They were 0.91 and 0.93 eV off (root mean square). Half of the valence offsets were within 0.38 eV, but 19 missed by over 1 eV, and the worst by 3.9 eV. Sorted afterwards, those with a face that is said to be made neutral by a partly filled plane, or with a warning of a field, did no better than predicting no change, and those with a gap of over 6 eV were about 1.2 eV off. The work and the dipole are unchecked. About a fifth of the library was added after this comparison: most of its magnets, ordered alloys and semimetals, every crystal of over 24 atoms, and those with Pr, Nd or a noble gas.", "properties": {"valence offset": {"bar": "missed, with a mean error in a change of 0.92 eV, against a bar of 0.35 and 1.76 for predicting no change", "least_change_taken_as_resolved": "0.95 eV"}, "conduction offset": {"bar": "missed, with a mean error in a change of 0.70 eV, against a bar of 0.35 and 1.42 for predicting no change", "least_change_taken_as_resolved": "0.95 eV"}}}, "known_limit": "Our DFT code often warns that a k-mesh, which is shifted off Γ, lacks the crystal's symmetry. For 107 bulk crystals with that warning, the HSE06 gaps were within 0.1 eV of VASP's. Its effect on the slabs is untested.", "warnings": ["Under this face, AlInN₂'s ordered cell has planes with unlike shares of In and Al, where a random alloy's are alike. So its bare levels and the values belong to this ordering and ending, and needn't be the alloy's.", "AlInN₂ is a small ordered cell, which stands for a crystal whose mixed atoms are usually disordered. Its gap and band edges may differ from a random one's by a few tenths of an eV.", "Nothing tests how far the two crystals would react in time, or whether this interface could be grown. Other faces, endings or oxygen contents can give very different values."], "caution": "Some of these results are doubtful; see the notes after them.", "substrate": {"formula": "AlInN2", "space_group": "Pmc2_1", "lattice_lengths_A": [3.288, 5.762, 5.368], "face": "(100)", "cells_in_the_ending": 1, "outer_planes_before_relaxing": "In₂N₂, Al₂N₂ at 1.6 Å", "on_the_relaxed_bare_face": "each element's outermost atom lies at a depth of 0.0 Å for N, 0.0 Å for In and 1.6 Å for Al", "hse06_gap_eV": 2.51, "r2scan_rvv10_gap_without_spin_orbit_coupling_eV": 1.75, "spin_orbit_coupling_included": true, "bare_ionisation_energy_eV": 5.72, "bare_electron_affinity_eV": 3.2}, "film": {"formula": "Ca4P2O", "space_group": "I4/mmm", "lattice_lengths_A": [4.483, 4.483, 15.008], "face": "(110)", "cells_in_the_ending": 1, "outer_planes_before_relaxing": "Ca, Ca₂P₂O at 1.6 Å (the cut goes through a plane of Ca₂, and leaves it partly filled, with Ca)", "on_the_relaxed_bare_face": "each element's outermost atom lies at a depth of 0.0 Å for Ca, 1.2 Å for O and 1.5 Å for P", "note": "The lattice lengths are the unstrained crystal's, and the bare levels the strained film's.", "hse06_gap_eV": 2.04, "r2scan_rvv10_gap_without_spin_orbit_coupling_eV": 1.58, "spin_orbit_coupling_included": false, "bare_ionisation_energy_eV": 2.54, "bare_electron_affinity_eV": 0.5}, "fit": "2 cells of Ca₄P₂O(110) on 3 of AlInN₂(100), with [1-1-1] along [01-1], in 92.8 Å² and 228 atoms; the film is strained by +0.9% and −3.3% in the plane and +0.8% along its normal", "values": {"valence_offset_eV": 0.84, "conduction_offset_eV": 0.36, "work_of_separation_J_per_m2": 1.63, "shortest_distance_across_A": 2.17, "interface_dipole_eV": -2.34, "alignment": "staggered (type II), with the lower conduction edge in AlInN₂ and the higher valence edge in Ca₄P₂O"}, "standard_errors": {}, "definitions": {"valence_offset_eV": "The film's valence edge less the substrate's.", "conduction_offset_eV": "The film's conduction edge less the substrate's.", "work_of_separation_J_per_m2": "The energy to part the interface into two relaxed slabs, with the film still strained.", "shortest_distance_across_A": "The shortest distance between an atom of the substrate and one of the film.", "interface_dipole_eV": "How far joining raises the film's levels against the substrate's, from where a common vacuum level puts them."}, "search": ["the learned potential PET-MAD, with D3's dispersion, relaxed 32 placings of 2 pairs of endings, and has a work of separation of 1.58 J/m² for this one", "AlInN₂ ends, before relaxing and in one cell of its face, in In₂N₂, Al₂N₂ at 1.6 Å", "Ca₄P₂O ends, before relaxing and in one cell of its face, in Ca, Ca₂P₂O at 1.6 Å (the cut goes through a plane of Ca₂, and leaves it partly filled, with Ca)", "AlInN₂'s indices are on its ordered cell's axes, and its (100) is the (11-20) face of its parent wurtzite"], "other_endings": ["in the same DFT with AlInN₂ ending in Al₂N₂, In₂N₂ at 1.6 Å, which ranks 0.52 J/m² behind: valence offset +1.74 eV, conduction offset +1.26 eV, dipole −2.51 eV and work of separation 1.11 J/m², with a bare ionisation energy of 6.79 eV for AlInN₂ and O–Al nearest across (its joined cell's furthest atom, of Ca, moved 1.82 Å; less sure, for a rearranged joined cell)"], "bonding": "shortest distance across 2.17 Å (Ca–N, the film's atom first); contacts within 1.17 times their covalent radii and 0.7 Å of both atoms' shortest: Ca–N 6.5 per nm² at 2.17–2.34 Å, O–In 1.1 per nm² at 2.17 Å, P–In 4.3 per nm² at 2.62–2.74 Å", "structure": {"cell_A": [[5.368, 5.762, 0.0], [-10.736, 5.762, 0.0], [0.0, 0.0, 51.2]], "symbols": "Al Al N N In In N N Al Al N N In In N N Al Al N N In In N N Al Al N N In In N N Al Al N N In In N N Al Al N N In In N N Al Al N N In In N N Al Al N N In In N N Al Al N N In In N N Al Al N N In In N N Al Al N N In In N N Al Al N N In In N N Al Al N N In In N N Al Al N N In In N N Al Al N N In In N N Al Al N N In In N N Al Al N N In In N N Al Al N N In In N N Ca Ca Ca P P O Ca Ca Ca Ca P P O Ca Ca Ca Ca P P O Ca Ca Ca Ca P P O Ca Ca Ca Ca P P O Ca Ca Ca Ca P P O Ca Ca Ca Ca P P O Ca Ca Ca Ca P P O Ca Ca Ca Ca P P O Ca Ca Ca Ca P P O Ca Ca Ca Ca P P O Ca Ca Ca Ca P P O Ca", "substrate_atoms": 144, "positions_from_the_learned_potential_A": [[-2.61, 9.35, 6.88], [-5.29, 7.94, 6.88], [-6.23, 3.67, 6.57], [-3.54, 7.86, 6.57], [-5.39, 10.55, 8.15], [-2.71, 6.74, 8.15], [-8.59, 4.67, 8.28], [-0.54, 6.86, 8.28], [-2.67, 9.56, 9.91], [-5.35, 7.73, 9.91], [-6.15, 3.68, 9.86], [-3.47, 7.85, 9.86], [-5.36, 10.51, 11.52], [-2.68, 6.78, 11.52], [-8.55, 4.67, 11.52], [-0.5, 6.86, 11.52], [-2.67, 9.57, 13.17], [-5.36, 7.72, 13.17], [-6.16, 3.65, 13.17], [-3.48, 7.87, 13.17], [-5.36, 10.51, 14.81], [-2.68, 6.78, 14.81], [-8.55, 4.67, 14.81], [-0.5, 6.86, 14.81], [-2.67, 9.57, 16.46], [-5.36, 7.72, 16.46], [-6.16, 3.65, 16.46], [-3.48, 7.87, 16.46], [-5.36, 10.51, 18.1], [-2.68, 6.78, 18.1], [-8.55, 4.67, 18.1], [-0.5, 6.86, 18.1], [-2.67, 9.57, 19.74], [-5.36, 7.72, 19.74], [-6.16, 3.65, 19.74], [-3.48, 7.87, 19.74], [-5.4, 10.53, 21.39], [-2.7, 6.77, 21.39], [-8.58, 4.69, 21.31], [-0.53, 6.86, 21.38], [-2.71, 9.62, 22.92], [-5.38, 7.71, 23.04], [-6.21, 3.66, 23.05], [-3.48, 7.89, 23.12], [-5.41, 10.48, 24.68], [-2.67, 6.57, 24.6], [-8.65, 4.86, 24.36], [-0.58, 6.84, 24.62], [2.76, 3.59, 6.88], [0.07, 2.18, 6.88], [-6.23, 9.43, 6.57], [1.82, 2.1, 6.57], [-0.03, 4.79, 8.15], [-8.08, 6.74, 8.15], [2.15, 4.67, 8.28], [-5.9, 6.86, 8.28], [2.7, 3.79, 9.91], [0.02, 1.97, 9.91], [-6.15, 9.44, 9.86], [1.9, 2.08, 9.86], [0.0, 4.75, 11.52], [-8.05, 6.78, 11.52], [2.19, 4.67, 11.52], [-5.87, 6.86, 11.52], [2.7, 3.81, 13.17], [0.01, 1.96, 13.17], [-6.16, 9.41, 13.17], [1.89, 2.11, 13.17], [0.0, 4.75, 14.81], [-8.05, 6.78, 14.81], [2.19, 4.67, 14.81], [-5.87, 6.86, 14.81], [2.7, 3.81, 16.46], [0.01, 1.96, 16.46], [-6.16, 9.41, 16.46], [1.89, 2.11, 16.46], [0.0, 4.75, 18.1], [-8.05, 6.78, 18.1], [2.19, 4.67, 18.1], [-5.87, 6.86, 18.1], [2.7, 3.81, 19.74], [0.01, 1.96, 19.74], [-6.16, 9.41, 19.74], [1.89, 2.11, 19.74], [-0.02, 4.75, 21.4], [-8.07, 6.78, 21.4], [2.16, 4.67, 21.37], [-5.87, 6.86, 21.39], [2.66, 3.82, 23.01], [-0.03, 1.94, 22.97], [-6.19, 9.4, 23.04], [1.85, 2.13, 23.05], [0.01, 4.74, 24.74], [-8.03, 6.85, 24.7], [2.15, 4.64, 24.61], [-5.88, 6.89, 24.65], [-2.61, 3.59, 6.88], [0.07, 7.94, 6.88], [-0.86, 3.67, 6.57], [-3.54, 2.1, 6.57], [-5.39, 4.79, 8.15], [2.66, 6.74, 8.15], [-3.22, 4.67, 8.28], [-0.54, 1.09, 8.28], [-2.67, 3.79, 9.91], [0.02, 7.73, 9.91], [-0.78, 3.68, 9.86], [-3.47, 2.08, 9.86], [-5.36, 4.75, 11.52], [2.69, 6.78, 11.52], [-3.18, 4.67, 11.52], [-0.5, 1.09, 11.52], [-2.67, 3.81, 13.17], [0.01, 7.72, 13.17], [-0.8, 3.65, 13.17], [-3.48, 2.11, 13.17], [-5.36, 4.75, 14.81], [2.69, 6.78, 14.81], [-3.18, 4.67, 14.81], [-0.5, 1.09, 14.81], [-2.67, 3.81, 16.46], [0.01, 7.72, 16.46], [-0.8, 3.65, 16.46], [-3.48, 2.11, 16.46], [-5.36, 4.75, 18.1], [2.69, 6.78, 18.1], [-3.18, 4.67, 18.1], [-0.5, 1.09, 18.1], [-2.67, 3.81, 19.74], [0.01, 7.72, 19.74], [-0.8, 3.65, 19.74], [-3.48, 2.11, 19.74], [-5.37, 4.76, 21.39], [2.66, 6.76, 21.4], [-3.2, 4.66, 21.37], [-0.53, 1.1, 21.34], [-2.73, 3.77, 23.0], [-0.03, 7.71, 23.03], [-0.83, 3.66, 23.09], [-3.52, 2.07, 23.09], [-5.53, 4.78, 24.72], [2.6, 6.73, 24.77], [-3.38, 4.64, 24.52], [-0.64, 0.98, 24.43], [-10.06, 6.22, 44.63], [-6.06, 9.1, 43.11], [1.13, 5.29, 43.13], [-8.61, 8.03, 43.14], [3.71, 6.33, 43.16], [-3.91, 10.28, 43.42], [-3.12, 8.6, 41.94], [-9.83, 5.75, 41.6], [3.25, 6.29, 40.11], [-8.27, 8.3, 40.11], [0.68, 5.16, 40.12], [-5.63, 9.29, 40.11], [0.18, 1.51, 40.14], [-9.88, 5.83, 38.56], [-3.17, 8.71, 38.56], [-6.14, 9.13, 36.96], [1.15, 5.4, 36.96], [2.01, 2.3, 36.96], [3.74, 6.47, 36.96], [-3.84, 10.15, 36.96], [-3.17, 8.71, 35.36], [-9.88, 5.83, 35.36], [3.25, 6.25, 33.77], [-8.24, 8.28, 33.77], [0.66, 5.18, 33.77], [-5.66, 9.35, 33.77], [0.19, 1.5, 33.77], [-9.88, 5.83, 32.17], [-3.17, 8.71, 32.17], [-6.27, 9.3, 30.51], [1.16, 5.38, 30.0], [1.86, 2.49, 30.51], [3.6, 6.31, 31.01], [-3.38, 10.32, 30.46], [-3.05, 8.67, 28.98], [-8.6, 6.16, 28.58], [2.52, 4.02, 26.83], [-5.38, 7.13, 26.91], [-0.4, 4.38, 27.31], [-5.26, 10.04, 27.41], [-8.52, 7.46, 26.73], [-2.86, 9.27, 26.02], [-2.0, 6.22, 44.63], [-3.38, 3.34, 43.11], [-6.92, 5.29, 43.13], [-0.56, 8.03, 43.14], [-4.35, 6.33, 43.16], [-1.22, 4.52, 43.42], [-0.44, 2.84, 41.94], [-1.78, 5.75, 41.6], [-4.8, 6.29, 40.11], [-0.21, 8.3, 40.11], [-7.38, 5.16, 40.12], [-2.95, 3.53, 40.11], [-2.51, 7.28, 40.14], [-1.83, 5.83, 38.56], [-0.48, 2.94, 38.56], [-3.46, 3.37, 36.96], [-6.9, 5.4, 36.96], [-0.68, 8.06, 36.96], [-4.32, 6.47, 36.96], [-1.15, 4.39, 36.96], [-0.48, 2.94, 35.36], [-1.82, 5.83, 35.36], [-4.8, 6.25, 33.77], [-0.19, 8.28, 33.77], [-7.39, 5.18, 33.77], [-2.97, 3.59, 33.77], [-2.5, 7.27, 33.77], [-1.83, 5.83, 32.17], [-0.48, 2.94, 32.17], [-3.48, 2.92, 30.99], [-6.57, 5.03, 30.88], [-0.72, 7.84, 30.54], [-4.49, 6.76, 30.63], [-1.63, 4.15, 30.5], [-0.84, 2.41, 29.21], [-2.39, 5.7, 29.02], [-3.1, 3.84, 26.57], [-0.31, 7.22, 26.92], [-5.96, 4.38, 27.42], [2.49, 7.0, 27.46], [-2.94, 7.13, 27.07], [-0.08, 1.54, 26.44]], "relaxed_positions_A": [[-2.61, 9.35, 6.88], [-5.29, 7.94, 6.88], [-6.23, 3.67, 6.57], [-3.54, 7.86, 6.57], [-5.39, 10.55, 8.15], [-2.71, 6.74, 8.15], [-8.59, 4.67, 8.28], [-0.54, 6.86, 8.28], [-2.67, 9.56, 9.91], [-5.35, 7.73, 9.91], [-6.15, 3.68, 9.86], [-3.47, 7.85, 9.86], [-5.36, 10.51, 11.52], [-2.68, 6.78, 11.52], [-8.55, 4.67, 11.52], [-0.5, 6.86, 11.52], [-2.67, 9.57, 13.17], [-5.36, 7.72, 13.17], [-6.16, 3.65, 13.17], [-3.48, 7.87, 13.17], [-5.36, 10.51, 14.81], [-2.68, 6.78, 14.81], [-8.55, 4.67, 14.81], [-0.5, 6.86, 14.81], [-2.67, 9.57, 16.46], [-5.36, 7.72, 16.46], [-6.16, 3.65, 16.46], [-3.48, 7.87, 16.46], [-5.36, 10.51, 18.1], [-2.68, 6.78, 18.1], [-8.55, 4.67, 18.1], [-0.5, 6.86, 18.1], [-2.67, 9.57, 19.74], [-5.36, 7.72, 19.74], [-6.16, 3.65, 19.74], [-3.48, 7.87, 19.74], [-5.39, 10.53, 21.4], [-2.7, 6.78, 21.4], [-8.58, 4.69, 21.3], [-0.52, 6.86, 21.38], [-2.72, 9.63, 22.92], [-5.38, 7.72, 23.05], [-6.21, 3.66, 23.06], [-3.48, 7.89, 23.13], [-5.42, 10.49, 24.7], [-2.67, 6.57, 24.61], [-8.66, 4.87, 24.36], [-0.57, 6.85, 24.63], [2.76, 3.59, 6.88], [0.07, 2.18, 6.88], [-6.23, 9.43, 6.57], [1.82, 2.1, 6.57], [-0.03, 4.79, 8.15], [-8.08, 6.74, 8.15], [2.15, 4.67, 8.28], [-5.9, 6.86, 8.28], [2.7, 3.79, 9.91], [0.02, 1.97, 9.91], [-6.15, 9.44, 9.86], [1.9, 2.08, 9.86], [0.0, 4.75, 11.52], [-8.05, 6.78, 11.52], [2.19, 4.67, 11.52], [-5.87, 6.86, 11.52], [2.7, 3.81, 13.17], [0.01, 1.96, 13.17], [-6.16, 9.41, 13.17], [1.89, 2.11, 13.17], [0.0, 4.75, 14.81], [-8.05, 6.78, 14.81], [2.19, 4.67, 14.81], [-5.87, 6.86, 14.81], [2.7, 3.81, 16.46], [0.01, 1.96, 16.46], [-6.16, 9.41, 16.46], [1.89, 2.11, 16.46], [0.0, 4.75, 18.1], [-8.05, 6.78, 18.1], [2.19, 4.67, 18.1], [-5.87, 6.86, 18.1], [2.7, 3.81, 19.74], [0.01, 1.96, 19.74], [-6.16, 9.41, 19.74], [1.89, 2.11, 19.74], [-0.02, 4.75, 21.42], [-8.06, 6.79, 21.41], [2.16, 4.67, 21.37], [-5.87, 6.86, 21.39], [2.66, 3.83, 23.02], [-0.03, 1.94, 22.98], [-6.19, 9.41, 23.05], [1.85, 2.14, 23.05], [0.01, 4.74, 24.76], [-8.03, 6.86, 24.71], [2.15, 4.65, 24.61], [-5.88, 6.9, 24.66], [-2.61, 3.59, 6.88], [0.07, 7.94, 6.88], [-0.86, 3.67, 6.57], [-3.54, 2.1, 6.57], [-5.39, 4.79, 8.15], [2.66, 6.74, 8.15], [-3.22, 4.67, 8.28], [-0.54, 1.09, 8.28], [-2.67, 3.79, 9.91], [0.02, 7.73, 9.91], [-0.78, 3.68, 9.86], [-3.47, 2.08, 9.86], [-5.36, 4.75, 11.52], [2.69, 6.78, 11.52], [-3.18, 4.67, 11.52], [-0.5, 1.09, 11.52], [-2.67, 3.81, 13.17], [0.01, 7.72, 13.17], [-0.8, 3.65, 13.17], [-3.48, 2.11, 13.17], [-5.36, 4.75, 14.81], [2.69, 6.78, 14.81], [-3.18, 4.67, 14.81], [-0.5, 1.09, 14.81], [-2.67, 3.81, 16.46], [0.01, 7.72, 16.46], [-0.8, 3.65, 16.46], [-3.48, 2.11, 16.46], [-5.36, 4.75, 18.1], [2.69, 6.78, 18.1], [-3.18, 4.67, 18.1], [-0.5, 1.09, 18.1], [-2.67, 3.81, 19.74], [0.01, 7.72, 19.74], [-0.8, 3.65, 19.74], [-3.48, 2.11, 19.74], [-5.37, 4.75, 21.4], [2.66, 6.77, 21.42], [-3.2, 4.66, 21.37], [-0.53, 1.1, 21.34], [-2.73, 3.77, 23.01], [-0.03, 7.71, 23.04], [-0.84, 3.67, 23.1], [-3.52, 2.07, 23.1], [-5.53, 4.79, 24.73], [2.61, 6.74, 24.8], [-3.38, 4.63, 24.53], [-0.63, 1.0, 24.45], [-10.05, 6.21, 44.66], [-6.06, 9.09, 43.14], [1.13, 5.29, 43.16], [-8.61, 8.02, 43.17], [3.71, 6.32, 43.19], [-3.9, 10.27, 43.45], [-3.12, 8.6, 41.98], [-9.83, 5.74, 41.63], [3.26, 6.28, 40.14], [-8.26, 8.29, 40.14], [0.68, 5.15, 40.15], [-5.63, 9.28, 40.14], [0.18, 1.51, 40.17], [-9.88, 5.82, 38.59], [-3.16, 8.7, 38.59], [-6.14, 9.12, 36.99], [1.15, 5.39, 36.99], [2.01, 2.29, 36.99], [3.74, 6.46, 36.99], [-3.84, 10.14, 36.99], [-3.17, 8.7, 35.4], [-9.87, 5.82, 35.4], [3.25, 6.24, 33.8], [-8.24, 8.27, 33.8], [0.67, 5.17, 33.8], [-5.65, 9.34, 33.8], [0.19, 1.5, 33.8], [-9.88, 5.82, 32.2], [-3.16, 8.7, 32.2], [-6.28, 9.28, 30.57], [1.17, 5.37, 30.02], [1.84, 2.48, 30.52], [3.6, 6.31, 31.04], [-3.38, 10.32, 30.47], [-3.08, 8.67, 28.99], [-8.59, 6.16, 28.58], [2.51, 4.02, 26.84], [-5.4, 7.15, 26.91], [-0.41, 4.38, 27.33], [-5.26, 10.05, 27.39], [-8.51, 7.47, 26.73], [-2.86, 9.25, 26.0], [-2.0, 6.21, 44.66], [-3.38, 3.33, 43.14], [-6.92, 5.29, 43.16], [-0.56, 8.02, 43.17], [-4.34, 6.32, 43.19], [-1.22, 4.51, 43.45], [-0.44, 2.83, 41.98], [-1.78, 5.74, 41.63], [-4.8, 6.28, 40.14], [-0.21, 8.29, 40.14], [-7.37, 5.15, 40.15], [-2.94, 3.52, 40.14], [-2.5, 7.27, 40.17], [-1.82, 5.82, 38.59], [-0.48, 2.94, 38.59], [-3.46, 3.36, 36.99], [-6.9, 5.39, 36.99], [-0.68, 8.05, 36.99], [-4.31, 6.46, 36.99], [-1.15, 4.38, 36.99], [-0.48, 2.94, 35.4], [-1.82, 5.82, 35.4], [-4.8, 6.24, 33.8], [-0.19, 8.27, 33.8], [-7.39, 5.17, 33.8], [-2.97, 3.58, 33.8], [-2.49, 7.26, 33.8], [-1.82, 5.82, 32.2], [-0.48, 2.94, 32.2], [-3.48, 2.92, 31.02], [-6.58, 5.03, 30.9], [-0.73, 7.83, 30.56], [-4.48, 6.75, 30.66], [-1.63, 4.14, 30.51], [-0.85, 2.4, 29.24], [-2.36, 5.71, 29.06], [-3.14, 3.88, 26.6], [-0.32, 7.23, 26.93], [-5.98, 4.39, 27.4], [2.48, 7.01, 27.45], [-2.95, 7.13, 27.06], [-0.09, 1.54, 26.47]], "largest_force_eV_per_A": 0.037}, "notes_on_the_results": {"warnings": ["Ca₄P₂O's bare levels, and so the dipole, are those of its partly filled plane, and may be far from a real surface's. So may the line-up, where the crystals hardly bond.", "The joined cell has rearranged, moving an atom of Ca in Ca₄P₂O by 3.1 Å, and another search could end elsewhere."]}, "run_times": ["structure search with the learned potential PET-MAD and D3 (228 atoms): 543 s on 16 vCPUs (Intel Xeon).", "r²SCAN+rVV10 potentials and edges of a bulk crystal in our DFT code, 2 runs (7 to 8 atoms): 5 s each on 16 vCPUs (AMD EPYC).", "HSE06 band edges of a bulk crystal in our DFT code, 2 runs (7 to 8 atoms): 6 to 9 s each on 16 vCPUs (AMD EPYC).", "r²SCAN+rVV10 relaxation of a slab in our DFT code, 5 runs (84 to 228 atoms): 94 to 898 s each on 16 vCPUs (Intel Xeon).", "r²SCAN+rVV10 single point of a slab in our DFT code, 5 runs (84 to 228 atoms): 88 to 459 s each on 16 vCPUs (Intel Xeon)."]}